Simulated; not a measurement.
{"series": "Adsorption of NHx on a free sheet of graphene", "what_changes": "the number of H", "about": "These values are gathered from the members' own records, and the series may have further members that aren't given here. A pair of members is compared in the methods that have both. The methods disagree on it if two put it in opposite orders, each by more than any stated margin, and it's otherwise too close to tell if one is within that margin. Signs are counted likewise. A percentage is null where the mean size is within the margin. Agreement between methods doesn't show that they're right.", "quantities": [{"quantity": "adsorption energy, in eV", "methods_and_checks": ["Plane-wave PAW DFT, with one adsorbate in a periodic slab's cell. A learned potential proposed the poses, r²SCAN+rVV10 relaxed the best, and the other functionals took its lowest structure, which they relaxed again on metals and left as it was elsewhere, so another form may be lower in them. Each value is for the lowest structure found in which the adsorbate stays whole, counted from the clean slab and the free adsorbate, and is negative for binding. A member that reacted in every start, or in effect in its lowest structure, is missing. Reactions weren't searched for and no barrier was calculated, so a member with no remark on a lower product may be only metastable too. Members can also differ in their cell, as each one's coverage shows, and unlike surfaces in their slab's thickness and in how fully they're ended."], "members": [{"member": "N", "note": "0.8 per nm²; N bonded to the surface's C at 1.46 Å; its class is unchecked against measurements", "r²SCAN+rVV10": -0.41, "rev-vdW-DF2": -0.75, "RPBE-D3": -0.6}, {"member": "NH2", "note": "0.8 per nm²; N bonded to the surface's C at 1.51 Å; its class is unchecked against measurements", "r²SCAN+rVV10": -0.16, "rev-vdW-DF2": -0.38, "RPBE-D3": -0.17}, {"member": "NH3", "note": "0.8 per nm²; no bond to the surface", "r²SCAN+rVV10": -0.14, "rev-vdW-DF2": -0.13, "RPBE-D3": -0.14}], "agreement": {"margin": 0.05, "all methods": {"on_each_member's_sign": {"agree": 3, "disagree": 0}, "on_each_pair's_order": {"agree": 2, "disagree": 0, "too_close_to_tell": 1}}, "rev-vdW-DF2 against r²SCAN+rVV10": {"on_each_member's_sign": {"agree": 3, "disagree": 0}, "on_each_pair's_order": {"agree": 2, "disagree": 0, "too_close_to_tell": 1}, "mean_difference": -0.183, "mean_absolute_difference_as_percent_of_the_mean_size": 80.3, "mean_absolute_difference_in_changes_between_members_as_percent_of_their_mean_size": 129.6}, "RPBE-D3 against r²SCAN+rVV10": {"on_each_member's_sign": {"agree": 3, "disagree": 0}, "on_each_pair's_order": {"agree": 2, "disagree": 0, "too_close_to_tell": 1}, "mean_difference": -0.0667, "mean_absolute_difference_as_percent_of_the_mean_size": 28.2, "mean_absolute_difference_in_changes_between_members_as_percent_of_their_mean_size": 70.4}}}]}